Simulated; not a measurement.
{"property": "segregation of a dopant, solute or vacancy to a planar fault", "host": "TiN", "host_structure": "rock-salt", "fault": "top of the slip by 1/2[1 -1 0] on (1 1 0)", "guest": "Ga on a site of Ti", "series": ["Guests on sites of Ti at the top of the slip by 1/2[1 -1 0] on (1 1 0) in rock-salt TiN"], "definition": "A segregation energy is that of the cell with the guest at a site, less that with it at the reference, 11.4 Å from the fault's middle. A negative one means that the fault binds the guest. The crystal has slipped by 0.50 of the vector, where its energy is highest, so a negative one lowers the barrier to slip.", "method": "r²SCAN in our DFT code, with plane waves and PAW, in a fixed periodic cell of 120 sites, in which the faults lie 23 Å apart and the guest 7.3 Å from its images. The learned potential PET-MAD, which knows no charge, relaxed 15 starts, with the guest or its neighbours pushed off each site. r²SCAN relaxed every atom, from each ideal site, keeping each start's symmetry, with each atomic plane's centre held sideways. The plane waves faded out smoothly about a cutoff of 510 eV, with Gaussian smearing of 0.2 eV, and energies are taken to zero width. It was relaxed on 4×4×1 k-points, and its energy is on 10×10×2. Our DFT code's search for lower electronic states ran on each final structure, on the coarser mesh, and included magnetic ones. PBEsol and RPBE repeated the main sites as single points on r²SCAN's structures, at 480 and 480 eV. The structures were scaled by 0.993 for PBEsol and 1.010 for RPBE, which brings the pure host to that functional's own volume. As one of a random few per cent, r²SCAN's single points were repeated in VASP 6.6.1, at 520 eV and from our DFT code's moments, on the coarser mesh and with our DFT code's change to the finer one added. There is no spin–orbit coupling, and no vibration or temperature. Neighbours are listed out to 2.58 Å, or to 1.22 times the nearest one's distance if that is more.", "known_errors": "These segregation energies haven't been checked against measurements. Wider or longer cells, or denser k-meshes, moved the energies of ten substitutional solutes in nonmagnetic elemental metals by 0.005 eV (5%) on average, and at most by 0.02. Larger cells weren't tried in compounds. A search with three times the starts and no symmetry changed one of 13 cases drawn at random, none of them an interstitial, by over 0.01 eV. That was Ni in TiN, by 0.06, which can leave its site in several directions. A metal's expansion is an estimate, corrected by the finer mesh's stress and a guessed stiffness, and can differ by 0.05 Å from its relaxed structure's.", "doubts": ["Some of these results are doubtful; see the notes after them."], "segregation_energy_on_the_site_nearest_the_fault's_middle_eV": {"r2SCAN": -0.339, "PBEsol": -0.351, "RPBE": -0.336, "r2SCAN in VASP": -0.33}, "agreement": "The methods agree on the sign. They span 0.021, or 6% of their mean size.", "sites": [{"height_ang": 1.0, "segregation_energy_eV": {"r2SCAN": -0.339, "PBEsol": -0.351, "RPBE": -0.336, "r2SCAN in VASP": -0.33}, "r2SCAN": {"without_the_guest": {"neighbours_ang": "1 N at 1.997, 2 N at 2.047, 2 N at 2.116", "bader_charge_e": 1.76}, "neighbours_ang": "1 N at 1.926, 2 N at 2.015, 2 N at 2.128", "move_off_the_site_ang": 0.04, "bader_charge_e": 1.66, "segregation_on_the_coarser_mesh_eV": -0.352}}, {"height_ang": 2.41, "segregation_energy_eV": {"r2SCAN": -0.053, "PBEsol": -0.052, "RPBE": -0.042, "r2SCAN in VASP": -0.053}, "r2SCAN": {"without_the_guest": {"neighbours_ang": "2 N at 2.065, 2 N at 2.116, 2 N at 2.128", "bader_charge_e": 1.86}, "neighbours_ang": "2 N at 2.005, 2 N at 2.100, 2 N at 2.143", "move_off_the_site_ang": 0.06, "bader_charge_e": 1.77, "segregation_on_the_coarser_mesh_eV": -0.076}}, {"height_ang": 3.91, "segregation_energy_eV": {"r2SCAN": 0.198}, "r2SCAN": {"without_the_guest": {"neighbours_ang": "2 N at 2.116, 4 N at 2.124", "bader_charge_e": 1.81}, "neighbours_ang": "2 N at 2.068, 2 N at 2.075, 2 N at 2.133", "move_off_the_site_ang": 0.05, "bader_charge_e": 1.77, "segregation_on_the_coarser_mesh_eV": 0.185}}, {"height_ang": 9.9, "segregation_energy_eV": {"r2SCAN": 0.03}, "r2SCAN": {"without_the_guest": {"neighbours_ang": "6 N at 2.116", "bader_charge_e": 1.83}, "neighbours_ang": "2 N at 2.082, 2 N at 2.088, 2 N at 2.098", "move_off_the_site_ang": 0.01, "bader_charge_e": 1.77, "segregation_on_the_coarser_mesh_eV": 0.01}}, {"height_ang": 11.39, "role": "the reference", "stands_at_eV": 0.0, "r2SCAN": {"without_the_guest": {"neighbours_ang": "6 N at 2.116", "bader_charge_e": 1.83}, "neighbours_ang": "2 N at 2.086, 4 N at 2.091", "move_off_the_site_ang": 0.0, "bader_charge_e": 1.76}}], "relaxation_volume_at_the_reference_from_the_cell's_pressure_r2SCAN_ang3": 0.5, "clean_fault_r2SCAN": {"energy_mJ_per_m2": 1446, "expansion_along_the_normal_ang": 0.37, "volume_for_each_site_ang3": 9.63}, "perfect_crystal_r2SCAN": {"space_group": "Fm-3m (225)", "unstrained_cell_to_which_the_indices_refer": {"a_ang": 4.232, "b_ang": 4.232, "c_ang": 4.232, "alpha": 90.0, "beta": 90.0, "gamma": 90.0}, "bulk_modulus_at_fixed_shape_and_sites_GPa": 296}, "structures_r2SCAN": {"about": "The atoms are those nearest the guest, in Å from it, with z along the fault's normal.", "cell_ang": [[5.985, -4.232, 0.0], [5.985, 4.232, 0.0], [0.0, -2.116, 22.804]], "at_a_height_of_1.0_ang": ["Ga 0.000 0.000 0.000", "N 0.000 0.000 -1.926", "N -1.475 0.001 1.374", "N 1.475 0.001 1.374", "N 0.000 -2.128 0.032", "N 0.000 2.129 0.031", "Ti 0.000 -2.159 -1.980", "Ti 0.000 2.161 -1.979", "Ti 0.000 0.001 2.967", "Ti -1.499 2.156 1.451", "Ti 1.499 2.156 1.451", "Ti -1.501 -2.156 1.450", "Ti 1.501 -2.156 1.450", "Ti 3.005 0.000 0.049", "Ti -3.005 0.000 0.049", "N 2.973 0.000 -1.944", "N -2.973 0.000 -1.944", "N 0.000 -2.114 2.957", "N 0.000 2.115 2.957", "N -2.992 -2.115 0.024", "N 2.992 -2.115 0.024", "Ti -1.496 0.001 -3.379", "Ti 1.496 0.001 -3.379"], "at_the_reference": ["Ga 0.000 0.000 0.000", "N 0.000 -2.086 0.000", "N 0.000 2.086 0.000", "N 1.478 0.000 -1.479", "N -1.478 0.000 1.479", "N 1.478 0.000 1.479", "N -1.478 0.000 -1.479", "Ti 3.012 0.000 0.000", "Ti -3.012 0.000 0.000", "Ti 1.512 -2.141 1.504", "Ti -1.512 2.141 -1.504", "Ti 1.512 2.141 -1.504", "Ti -1.512 -2.141 1.504", "Ti 1.511 -2.141 -1.504", "Ti -1.511 2.141 1.504", "Ti 1.511 2.141 1.504", "Ti -1.511 -2.141 -1.504", "Ti 0.000 0.000 -3.028", "Ti 0.000 0.000 3.028", "N 0.000 -2.117 2.992", "N 0.000 -2.117 -2.992", "N -2.993 2.116 0.000", "N 0.000 2.117 2.992", "N 0.000 2.117 -2.992", "N 2.993 2.116 0.000"]}, "notes_on_the_results": {"doubts": ["The two farthest sites differ by 0.030 eV, or 9% of the largest energy near the fault, so the reference is that uncertain."]}, "run_times": ["r²SCAN relaxation of the perfect crystal, in our DFT code (2 atoms): 21 s on 8 vCPUs (AMD EPYC).", "r²SCAN single points of the perfect crystal, in our DFT code (30 atoms): 442 s on 8 vCPUs (AMD EPYC).", "r²SCAN relaxations and single points along a slip, in our DFT code, 6 runs (30 atoms): 153 to 212 s each on 16 vCPUs (AMD EPYC).", "a search of a guest's sites and forms on the learned potential PET-MAD (120 atoms): 38 s on 16 vCPUs (AMD EPYC).", "r²SCAN runs of the wide cell without a guest, in our DFT code, 2 runs (120 atoms): 177 to 891 s each on 16 vCPUs (AMD EPYC).", "r²SCAN relaxation and single point of a guest at one site, in our DFT code, 5 runs (120 atoms): 1,015 to 1,769 s each on 16 vCPUs (AMD EPYC, Intel Xeon).", "PBEsol search for the perfect crystal's volume, in our DFT code (2 atoms): 8 s on 8 vCPUs (AMD EPYC).", "PBEsol single points on r²SCAN's structures, in our DFT code, 3 runs (120 atoms): 257 to 621 s each on 16 vCPUs (AMD EPYC).", "RPBE search for the perfect crystal's volume, in our DFT code (2 atoms): 6 s on 8 vCPUs (AMD EPYC).", "RPBE single points on r²SCAN's structures, in our DFT code, 3 runs (120 atoms): 232 to 628 s each on 16 vCPUs (AMD EPYC, Intel Xeon)."]}